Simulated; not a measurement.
{"material": "P4/mmm FePd(100) on P4₂/nmc HfO₂(100)", "family": "metals on semiconductors and insulators", "design": {"substrate": "HfO2 P4_2/nmc", "film": "FePd", "fit": 1}, "method": "One abrupt interface between two stoichiometric slabs in vacuum, at 0 K, with the film strained to the substrate. Indices are on the axes of each space group's standard setting. Each crystal was relaxed beforehand in r²SCAN+rVV10 in VASP. The learned potential PET-MAD ranked its faces and endings, and with D3 chose the arrangement, and but for magnetic metals and some other magnets set the film's thinning and inner displacements and each slab's far face, which DFT holds as they are. r²SCAN+rVV10 in our DFT code (PAW, 480 eV, dipole correction) relaxed up to 6 Å on each side of the interface, and the same atoms of each slab alone, for up to three pairs of endings. The values are those of the pair with the highest work of separation less the cost of its two cuts, which is the potential's less what the bare slabs gain in DFT. Band edges are those of the unstrained bulk crystals in HSE06, plus any spin–orbit shift from r²SCAN in VASP, lined up by the atoms' potentials in each slab's middle, and followed to the interface along any field there.", "check_against_measurements": {"summary": "The barriers were compared with published measurements on 249 pairs, whatever face was measured and with a pair's two barriers related by its measured gap, and were 0.45 eV off for electrons and 0.53 for holes (root mean square), with the largest misses on wide gaps. Their differences between two substrates under one metal beat predicting none, though for electrons only narrowly without the gaps of over 5 eV, but those between two metals on one substrate didn't: they were 0.44 eV off against 0.38, though 70% of those measured at 0.2 eV or more had the right sign. The works were compared with those of 62 pairs, mostly from liquid drops on ceramics or glass and then raised by 28% (the median by which the solid metals' calculated surface energies exceed their liquids' measured surface tensions), and were 0.76 J/m² too high on average, most of all on nitrides, SiC and diamond, and their differences were worse than predicting none (1.04 against 0.54 J/m²). The dipole is unchecked. Where two metals' barriers were calculated to differ by 0.65 eV or more, the measured difference was typically a third of that, so a ranking of metals is the calculation's, and may not hold in real contacts. The 25 electron barriers that were calculated at 0.6 eV or less, with 1.5 eV or more for holes, were 0.5 eV too low on average. About a fifth of the library was added after this comparison: most of its magnets, ordered alloys and semimetals, every crystal of over 24 atoms, and those with Pr, Nd or a noble gas. Eleven electron barriers with those metals, seven of them Cr's, were then 0.77 eV off, or 0.43 without Cr on BN, which was 2.2 eV too low. Three more were stopped unfinished.", "properties": {"electron barrier": {"bar": "missed, with an error in a change of substrate of 0.63 eV, against a bar of 0.40 and 1.31 for predicting no change", "least_change_taken_as_resolved": "0.65 eV"}, "hole barrier": {"bar": "missed, with an error in a change of substrate of 0.80 eV, against a bar of 0.40 and 1.71 for predicting no change", "least_change_taken_as_resolved": "0.8 eV"}}, "failed": {"a barrier's change between two metals on one substrate": "an error of 0.44 eV, against a bar of 0.40 and 0.38 for predicting no change", "work of separation": "an error in a change of 1.04 J/m², against a bar of 0.45 and 0.54 for predicting no change"}}, "known_limit": "Against measurements of liquid metals on crystals with a gap, this method's works of separation did worse than predicting no change. They are those of ideal, clean faces, and can be many times the measured ones, above all on diamond, SiC and nitrides.", "warnings": ["r²SCAN often makes a magnetic metal's moments too large, as it may FePd's.", "Nothing tests how far the two crystals would react in time, or whether this interface could be grown. Other faces, endings or oxygen contents can give very different values."], "substrate": {"formula": "HfO2", "space_group": "P4_2/nmc", "lattice_lengths_A": [3.564, 3.564, 5.152], "face": "(100)", "cells_in_the_ending": 1, "outer_planes_before_relaxing": "HfO₂, HfO₂ at 1.8 Å", "on_the_relaxed_bare_face": "each element's outermost atom lies at a depth of 0.0 Å for O and 0.3 Å for Hf", "hse06_gap_eV": 6.3, "r2scan_rvv10_gap_without_spin_orbit_coupling_eV": 5.16, "spin_orbit_coupling_included": true, "bare_ionisation_energy_eV": 7.19, "bare_electron_affinity_eV": 0.88}, "film": {"formula": "FePd", "space_group": "P4/mmm", "lattice_lengths_A": [2.7, 2.7, 3.721], "face": "(100)", "cells_in_the_ending": 1, "outer_planes_before_relaxing": "Fe, Pd at 1.3 Å, Fe at 2.7 Å", "on_the_relaxed_bare_face": "each element's outermost atom lies at a depth of 0.0 Å for Fe and 1.2 Å for Pd", "note": "The lattice lengths are the unstrained crystal's, and the bare levels the strained film's.", "bare_work_function_eV": 3.71}, "fit": "2 cells of FePd(100) on 1 of HfO₂(100), with [001] along [010], in 18.4 Å² and 53 atoms; the film is strained by −4.2% and −4.6% in the plane and +4.8% along its normal", "values": {"electron_barrier_eV": 1.72, "hole_barrier_eV": 4.59, "work_of_separation_J_per_m2": 2.15, "shortest_distance_across_A": 1.96, "interface_dipole_eV": 1.11}, "standard_errors": {}, "definitions": {"electron_barrier_eV": "The substrate's conduction edge less the Fermi level.", "hole_barrier_eV": "The Fermi level less the substrate's valence edge.", "work_of_separation_J_per_m2": "The energy to part the interface into two relaxed slabs, with the film still strained.", "shortest_distance_across_A": "The shortest distance between an atom of the substrate and one of the film.", "interface_dipole_eV": "How far joining raises the film's levels against the substrate's, from where a common vacuum level puts them."}, "search": ["the learned potential PET-MAD, with D3's dispersion, relaxed 32 placings of 2 pairs of endings, and has a work of separation of 3.25 J/m² for this one", "HfO₂ ends, before relaxing and in one cell of its face, in HfO₂, HfO₂ at 1.8 Å", "FePd ends, before relaxing and in one cell of its face, in Fe, Pd at 1.3 Å, Fe at 2.7 Å", "FePd's (100) is (110) on the fcc-like axes that are often used for it", "the potential has no spin, and was given Cr in place of Fe", "in the search, magnetic FePd kept its bulk's structure throughout"], "other_endings": [], "bonding": "shortest distance across 1.96 Å (Fe–O, the film's atom first); contacts within 1.17 times their covalent radii and 0.7 Å of both atoms' shortest: Fe–O 10.9 per nm² at 1.96–1.99 Å, Pd–Hf 5.4 per nm² at 3.32 Å", "magnetism": ["bulk FePd is ferromagnetic, with 3.2 µB on Fe and 3.5 µB for each formula unit, which came lowest from 6 collinear starts in VASP's r²SCAN before it was relaxed, by 87 meV for each magnetic atom; longer and non-collinear orders weren't tried, and the real crystal's may differ", "in our DFT code's spheres, which differ from VASP's, its magnetic atoms nearest the interface have 3.0 µB on Fe, against 3.2 µB on Fe at the bare face; inside the slab they have 3.2 µB on Fe", "with spins started as in the bulk, the joined cell has 34.8 µB, and its parts 34.9"], "moments_of_the_structures_atoms_bohr_magnetons": [-0.0, 0.0, 0.0, 0.0, -0.0, -0.0, 0.0, -0.0, -0.0, 0.0, -0.0, -0.0, 0.0, -0.0, -0.0, -0.0, -0.0, -0.0, -0.0, 0.0, -0.0, 0.0, 0.0, 0.0, 0.0, 0.0, 0.0, 0.01, 0.0, 0.0, -0.04, 0.04, 0.05, 0.36, 3.29, 0.37, 3.2, 0.38, 3.18, 0.39, 3.14, 0.42, 3.0, 0.36, 3.29, 0.37, 3.2, 0.37, 3.18, 0.38, 3.13, 0.38, 2.95], "structure": {"cell_A": [[3.564, 0.0, 0.0], [0.0, 5.152, 0.0], [0.0, 0.0, 46.08]], "symbols": "Hf O O Hf O O Hf O O Hf O O Hf O O Hf O O Hf O O Hf O O Hf O O Hf O O Hf O O Pd Fe Pd Fe Pd Fe Pd Fe Pd Fe Pd Fe Pd Fe Pd Fe Pd Fe Pd Fe", "substrate_atoms": 33, "positions_from_the_learned_potential_A": [[3.56, 2.05, 7.05], [1.78, 0.91, 6.71], [1.78, 3.34, 6.78], [1.78, 4.68, 8.31], [0.0, 0.69, 8.56], [3.56, 3.31, 8.61], [0.0, 2.52, 10.54], [1.78, 1.57, 10.53], [1.78, 4.14, 10.38], [1.78, 0.0, 12.21], [0.0, 1.04, 12.21], [0.0, 3.61, 12.21], [0.0, 2.58, 14.0], [1.78, 1.54, 14.0], [1.78, 4.11, 14.0], [1.78, 0.0, 15.78], [0.0, 1.04, 15.78], [0.0, 3.61, 15.78], [0.0, 2.58, 17.56], [1.78, 1.54, 17.56], [1.78, 4.11, 17.56], [1.78, 0.0, 19.34], [0.0, 1.04, 19.34], [0.0, 3.61, 19.34], [0.0, 2.56, 21.08], [1.78, 1.5, 21.18], [1.78, 4.09, 21.13], [1.78, 5.06, 22.96], [3.56, 1.02, 22.97], [0.0, 3.64, 22.88], [3.56, 2.47, 24.58], [1.78, 1.3, 24.74], [1.78, 3.83, 24.73], [3.56, 5.13, 39.37], [1.78, 3.84, 37.95], [3.56, 5.13, 36.54], [1.78, 3.84, 35.12], [3.56, 5.13, 33.71], [1.78, 3.84, 32.29], [3.56, 5.13, 30.88], [1.78, 3.84, 29.46], [3.56, 5.13, 28.05], [1.78, 3.84, 26.63], [3.56, 2.55, 39.37], [1.78, 1.26, 37.95], [3.56, 2.55, 36.54], [1.78, 1.26, 35.12], [3.56, 2.55, 33.71], [1.78, 1.26, 32.29], [3.56, 2.55, 30.88], [1.78, 1.26, 29.46], [3.56, 2.55, 28.05], [1.78, 1.26, 26.63]], "relaxed_positions_A": [[3.56, 2.05, 7.05], [1.78, 0.91, 6.71], [1.78, 3.34, 6.78], [1.78, 4.68, 8.31], [0.0, 0.69, 8.56], [3.56, 3.31, 8.61], [0.0, 2.52, 10.54], [1.78, 1.57, 10.53], [1.78, 4.14, 10.38], [1.78, 0.0, 12.21], [0.0, 1.04, 12.21], [0.0, 3.61, 12.21], [0.0, 2.58, 14.0], [1.78, 1.54, 14.0], [1.78, 4.11, 14.0], [1.78, 0.0, 15.78], [0.0, 1.04, 15.78], [0.0, 3.61, 15.78], [0.0, 2.58, 17.56], [1.78, 1.54, 17.56], [1.78, 4.11, 17.56], [1.78, 0.0, 19.34], [0.0, 1.04, 19.34], [0.0, 3.61, 19.34], [0.0, 2.56, 21.1], [1.78, 1.55, 21.12], [1.78, 4.13, 21.13], [1.78, 5.04, 23.01], [3.56, 1.02, 22.93], [0.0, 3.62, 22.9], [3.56, 2.44, 24.58], [1.78, 1.29, 24.7], [1.78, 3.81, 24.7], [3.56, 5.16, 39.27], [1.78, 3.87, 37.85], [3.56, 5.16, 36.43], [1.78, 3.87, 35.02], [3.56, 5.16, 33.6], [1.78, 3.87, 32.19], [3.56, 5.16, 30.81], [1.78, 3.86, 29.39], [3.56, 5.16, 28.0], [1.78, 3.92, 26.65], [3.56, 2.58, 39.27], [1.78, 1.3, 37.85], [3.56, 2.58, 36.43], [1.78, 1.3, 35.02], [3.56, 2.58, 33.6], [1.78, 1.3, 32.19], [3.56, 2.58, 30.78], [1.78, 1.31, 29.39], [3.56, 2.58, 27.9], [1.78, 1.23, 26.69]], "largest_force_eV_per_A": 0.056}, "run_times": ["structure search with the learned potential PET-MAD and D3 (53 atoms): 134 s on 16 vCPUs (AMD EPYC).", "r²SCAN+rVV10 potentials and edges of a bulk crystal in our DFT code (6 atoms): 4 s on 16 vCPUs (AMD EPYC).", "HSE06 band edges of a bulk crystal in our DFT code (6 atoms): 7 s on 16 vCPUs (AMD EPYC).", "r²SCAN+rVV10 relaxation of a slab in our DFT code, 3 runs (20 to 53 atoms): 33 to 828 s each on 16 vCPUs (AMD EPYC).", "r²SCAN+rVV10 single point of a slab in our DFT code, 3 runs (20 to 53 atoms): 37 to 321 s each on 16 vCPUs (AMD EPYC, Intel Xeon)."]}